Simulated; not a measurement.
{"film": "amorphous In–Ga oxide (In:Ga = 1:5)", "defect": "an added O₂ molecule", "series": "O₂ molecules in amorphous In–Ga oxide (In:Ga = 1:5), from site to site", "method": "Plane-wave PAW DFT in our DFT code, at the one k-point (¼, ¼, ¼) and at the film's own fixed lattice. r²SCAN found the structures, with the middle of a smooth cutoff at 330 eV in the searches and then at 540 eV. HSE06, DD-PBE0 and HISS are single points at those structures, at 510 eV. DD-PBE0 has 1/ε∞ = 0.298 of exact exchange, by the film's calculated ε∞, and HISS is a double range-separated hybrid. An even number of electrons was relaxed without spin, and then tested for a lower magnetic state in r²SCAN, but not in the hybrids. \"HSE06, relaxed\" is no single point, but has each structure converged again in HSE06. At each charge DFT relaxed starting structures about the site. Where a first round of those gave a form of the wanted sort, with an even number of electrons, a learned potential proposed more. The lowest form of that sort was taken, which needn't be the lowest in the cell. Where hops were searched, it then settled, step by step, into any lower minimum that it reaches with its charge kept, either over less than 0.2 eV or, if that minimum is no hop away, by a way no higher than its lowest hop. The film wasn't annealed about it. The two added O stay bonded: as a molecule at 0, a superoxide at −1 and a peroxide at −2. Unlike other even forms, the molecule was relaxed with spin, as a triplet, and has to keep at least 1.4 of its spin of 2 on its own atoms. Two separate added O may lie lower, and so may the charge −4, as two oxide ions. The first starts lay within about 3.5 Å of the chosen O, and were followed wherever they relaxed to. No dispersion correction was added, which would lower a molecule's energy in the film. Its turning and rattling are treated as harmonic vibrations, which is crude in a wide void. A hop moves the defect by over 1.5 Å, or changes which anions are bonded to each other. It keeps its charge all the way, and in r²SCAN has a barrier back of at least 0.15 eV. Ways on which the charge leaves for a band weren't aimed at, and don't count. A hop may only cross the void that it's in, and leaving that can take several times as much, so the lowest doesn't show how mobile it is. It starts beside its cell's widest void, so the barriers to leaving that are probably higher than those between narrower places. Only the triplet's moves to other voids were aimed at, and at most sites only to those in which the molecule has at least 1.6 of its spin. That shuts out narrow voids, and any where it shares its spin with the film's O. A way counts if it keeps 1.4 at every minimum, though it may have less at a saddle. Splitting, or bonding to the film's O as a singlet, may be easier. A hop's barrier is r²SCAN's highest saddle over the start, with no zero-point energy or correction for images. Where it has several, those within 0.1 eV of that one were tested too, and some lower ones, as where its prefactor is large. Its rate adds the waiting time over any of them that lengthens the wait by a quarter or more in some method. An untested one may still be the slowest. A rate is along that one way, and counts no time in any minimum but the start. A hop's end may fall further. A single hop may be undone, so these aren't the activation energies of diffusion. Climbing-image nudged elastic bands (NEBs) ran towards the likeliest neighbouring minima. A saddle was sought at each hump, and any that converged was relaxed down both sides, until saddles, or NEBs with no hump, joined the two ends, or a few rounds had run. The lowest hops found are given, with each sort of end in turn. Rates are from harmonic transition-state theory with quantum modes and no thermal expansion, times Skodje and Truhlar's tunnelling factor for a parabolic barrier. A prefactor is one saddle's rate divided by exp(−barrier/kT), so it includes the zero-point energy, which the barrier leaves out. Every method's rate has r²SCAN's prefactor, in which any other mode within 15 cm⁻¹ of zero counts as 15. The modes are the whole cell's, at the lower cutoff. Structures and charges are r²SCAN's. A way that was still unjoined after a few rounds of NEBs was dropped, unless those put it under every joined hop, in which case more were run. In, Ga and Zn count as bonded to O, F or N within 2.65, 2.35 and 2.5 Å, and to Cl within 0.35 more. Two anions are bonded within 2.1 Å, or 2.3 with Cl. A metal's count of O leaves out an added O₂. Its bond to O is broken or made if it passes that length by 0.15 Å on both sides.", "film's_making": "The film is modelled by 8 cubic, periodic and stoichiometric cells of 180 atoms, with no surface and no hydrogen of their own. A learned potential cooled each from a melt, at 10 K/ps from 1,900 to 700 K, at no pressure. r²SCAN relaxed the cells to zero pressure, though a cube keeps a shear stress of about 1 GPa, and aged them: it put a vacancy (neutral, and +2) or a proton at each O, or a hydride beside each metal atom, relaxed, undid that and relaxed again, and kept any form that was over 0.04 eV lower with no O–O or metal–metal bond. A wider search can still find lower ones. A sputtered or ALD film isn't made so, and its structure may differ.", "known_errors": "At 14 sites of seven such defects in two compositions, r²SCAN's search was repeated with about twice the starts and paths. Two, of F and Cl in an O's place, found lower starts and hadn't ended. Of the others' 14 lowest barriers, eight stayed within 0.05 eV, and six fell, by 3 to 23%, so a lower hop is often missed. Converged again in cells four times as large, in r²SCAN at the lower cutoff, 13 barriers moved by 0.06 eV (root mean square; 4% of their mean), and one of them by about 20%. Another, which moves 26 atoms, didn't converge there. At the same structures, 94 r²SCAN barriers, none of them O₂'s, differed in VASP by 0.05 eV (root mean square; 4% of their mean), and the oxide ion's by 9%. Against the RPA at the same structures, 131 barriers of F, Cl, N₂ and the oxide ion differed by 8% in r²SCAN, 4% in HSE06, 5% in DD-PBE0 and 14% in HISS (root mean squares, over their mean of 1.3 eV). These defects' prefactors weren't tested, and nor was the harmonic approximation.", "lab_check": "We know of no measured barrier or rate that is surely this defect's, so these values are unchecked.", "cell": {"atoms": "In12 Ga60 O108", "side_Å": 12.98, "film's_density_g/cm³": 5.5}, "site": "cell 8, site 178, an O that was chosen beside its cell's widest void", "charges": [{"charge": "0", "start": {"it_is": "a triplet O₂ molecule", "bonds": ["O–O at 1.214 Å"], "its_anions": [{"atom": "O", "its_metals_(and_how_many_O_each_has)": "none", "Bader_charge_e": -0.1, "spin": 0.86}, {"atom": "O", "its_metals_(and_how_many_O_each_has)": "none", "Bader_charge_e": -0.05, "spin": 0.92}]}, "other_charges'_lowest_forms,_with_electrons_at_the_conduction_edge": {"−1": {"away_Å": 0.4, "over_this_start,_with_that_move_but_no_barrier_eV": {"r²SCAN": -1.1, "HSE06": -1.39, "DD-PBE0": -1.89, "HISS": -1.83, "HSE06, relaxed": -1.42}}, "−2": {"away_Å": 0.5, "over_this_start,_with_that_move_but_no_barrier_eV": {"r²SCAN": -1.61, "HSE06": -2.07, "DD-PBE0": -3.05, "HISS": -2.88, "HSE06, relaxed": -2.17}}}, "search": "12 relaxations at neighbouring places, 13 NEBs and 9 saddles, some of which may be the same", "hops": "None with a converged saddle, and its charge and spin kept all the way, was found within about 3.5 eV, which doesn't show that there is none.", "notes": ["In r²SCAN, HSE06, DD-PBE0, HISS and relaxed HSE06, another charge's lowest form lies under this one, so it may sooner change its charge in a film that has free electrons. Doing so in place may take more."]}], "note_on_the_runs": "A run of rough relaxations has up to four, with the time of all and the steps of the longest.", "run_times": ["rough r²SCAN relaxations of a search, in our DFT code, 3 runs (182 atoms): 736 to 3,151 s each on 8 vCPUs (AMD EPYC, AMD EPYC 9755, Intel Xeon).", "rough r²SCAN bands, with their saddles and descents, in our DFT code, 13 runs (182 atoms): 363 to 18,506 s each on 8 vCPUs (AMD EPYC, AMD EPYC 9755, Intel Xeon)."]}